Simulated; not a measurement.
{"title": "Ordered monolayers of R–PO(OH)₂ (R = biphenyl-4-yl) on bare AlN(10-10)", "method": "Plane-wave PAW DFT in VASP 6.6.1, at 0 K with no vibrations. rev-vdW-DF2 relaxed the structures, and r²SCAN+rVV10, optB88-vdW and BEEF-vdW are single points on those. The three vdW-DFs use VASP's recommended PAW datasets at 500 eV, and r²SCAN+rVV10 harder ones at 600 eV. The single points have real-space projectors, a dipole correction and on a metal a finer mesh of k-points than the relaxations. Smearing is Gaussian, of 0.15 eV on a metal and otherwise 0.03, and energies are extrapolated to none. At each density, rigid molecules with extended chains were packed from random starts, the learned potential PET-MAD-S with D3 relaxed and varied the best of those, and DFT relaxed the lowest few. The free molecule is the lowest of up to four conformers, with its chain extended. A second search on the potential began from the lowest arrangements of the heads and their protons that it had found with ethyl tails.", "known_errors": "This kind of calculation missed our marks against measured monolayers, each of which was compared at its measured density, or else at the one with the lowest energy per molecule. For 33 layers the change of work function was off by 0.5 to 0.6 eV (69 to 87%, by the functional), mostly too negative, which is about as poor as guessing one value. Only 8 of those were measured from a clean face, and there rev-vdW-DF2 was off by 0.4 eV (56%). The tilts of 22 were off by 23° (109%), mostly too large. The thicknesses of 13 were off by 18%, and the densities of 18 by 19%, both mostly too small. The energies are unchecked. A second, harder search of 55 random layers found a packing over 0.1 eV lower for 3 of them, by up to 0.3 eV (16%). It moved their changes of work function, which depend strongly on the packing, by about 0.14 eV (12%) on average, and by up to 1.6 eV. Finer k-points moved 16 layers' energies by at most 0.02 eV (0.3% on average). The layer is a perfect crystal with at most three molecules in its cell, on a flat face. So small a cell can space the heads unevenly, which overstates a layer's crowding. A real layer has disordered chains, domains and pinholes, and may rebuild the face, as thiolates do on Cu, Ag and Au by binding adatoms. The search started from the stated form of the head, with acidic protons free to move, so another form may be lower. No barrier to forming the layer, or to its falling apart, was calculated. The energies leave out the entropy that a gas loses on binding, and any solvent, so they don't by themselves say which density forms. ", "face": {"name": "bare AlN(10-10)", "made": "The slab was cut from the bulk crystal, with 4 bilayers and a bare, relaxed back. The lowest 2 are held. It keeps the lattice constants of r²SCAN+rVV10, and was relaxed again in each layer's own cell."}, "molecule": {"formula": "C₁₂H₁₁O₃P", "smiles": "OP(=O)(O)c1ccc(cc1)c1ccccc1", "R": "biphenyl-4-yl"}, "equation": "R–PO(OH)₂ → RPO₃H* + H*", "notation": "* marks what is on the face, and a negative energy is downhill from the clean face and the gas. The H* is on one of the face's anions. A tilt is from the face's normal, and the thickness runs from the clean face's highest atom to each molecule's highest, both other than H, and is averaged over the cell's molecules. The change of work function is that of the vacuum level over the face, against that under the slab. It leaves out band bending.", "layers": [{"molecules_per_nm²": 4.32, "area_per_molecule_Å²": 23.2, "molecules_in_the_cell": 2, "k_points": "2×4", "energy_of_the_equation_per_molecule_eV": {"rev-vdW-DF2": -6.11, "r²SCAN+rVV10": -6.56, "optB88-vdW": -6.6, "BEEF-vdW": -5.65}, "energy_per_area_in_rev-vdW-DF2_eV_per_nm²": -26.4, "change_of_work_function_eV": {"rev-vdW-DF2": -1.46, "r²SCAN+rVV10": -1.42, "optB88-vdW": -1.46, "BEEF-vdW": -1.33}, "tilt_of_each_tail_degrees": [12, 21], "thickness_Å": 11.2, "each_molecule's_bonds_to_the_face_Å": ["O–Al 1.81, O–Al 1.83, O–Al 1.85", "O–Al 1.81, O–Al 1.85, O–Al 1.85"], "packings_relaxed_with_the_potential": 480, "DFT's_other_packings_above_it_eV_per_molecule": [0.0, 0.17], "doubts": ["Some of these results are doubtful; see the notes after them."], "notes_on_the_results": {"doubts": ["Protons moved as it relaxed. In each cell the molecules have given 4 to the face, where by the equation they give 2. The values are of the relaxed structure.", "The molecules have pulled 1 Al a cell out of the face, so they may go on to etch it."]}}, {"molecules_per_nm²": 3.24, "area_per_molecule_Å²": 30.9, "molecules_in_the_cell": 1, "k_points": "3×3", "energy_of_the_equation_per_molecule_eV": {"rev-vdW-DF2": -7.14, "r²SCAN+rVV10": -7.59, "optB88-vdW": -7.59, "BEEF-vdW": -6.78}, "energy_per_area_in_rev-vdW-DF2_eV_per_nm²": -23.1, "change_of_work_function_eV": {"rev-vdW-DF2": 1.06, "r²SCAN+rVV10": 1.19, "optB88-vdW": 1.08, "BEEF-vdW": 1.25}, "tilt_of_each_tail_degrees": [43], "thickness_Å": 9.1, "each_molecule's_bonds_to_the_face_Å": ["O–Al 1.75, O–Al 1.75"], "packings_relaxed_with_the_potential": 227, "DFT's_other_packings_above_it_eV_per_molecule": [0.1, 0.15], "notes_on_the_results": {"doubts": ["Protons moved as it relaxed. In each cell the molecules have given 2 to the face, where by the equation they give 1. The values are of the relaxed structure."]}}, {"molecules_per_nm²": 2.59, "area_per_molecule_Å²": 38.6, "molecules_in_the_cell": 2, "k_points": "2×3", "energy_of_the_equation_per_molecule_eV": {"rev-vdW-DF2": -6.92, "r²SCAN+rVV10": -7.35, "optB88-vdW": -7.37, "BEEF-vdW": -6.59}, "energy_per_area_in_rev-vdW-DF2_eV_per_nm²": -17.9, "change_of_work_function_eV": {"rev-vdW-DF2": 1.43, "r²SCAN+rVV10": 1.56, "optB88-vdW": 1.45, "BEEF-vdW": 1.6}, "tilt_of_each_tail_degrees": [50, 62], "thickness_Å": 7.9, "each_molecule's_bonds_to_the_face_Å": ["O–Al 1.76, O–Al 1.76", "O–Al 1.75, O–Al 1.75"], "packings_relaxed_with_the_potential": 480, "DFT's_other_packings_above_it_eV_per_molecule": [0.06, 0.13], "notes_on_the_results": {"doubts": ["Protons moved as it relaxed. In each cell the molecules have given 4 to the face, where by the equation they give 2. The values are of the relaxed structure."]}}], "between_the_densities": {"molecules_per_nm²_with_the_lowest_energy_per_molecule": {"rev-vdW-DF2": 3.24, "r²SCAN+rVV10": 3.24, "optB88-vdW": 3.24, "BEEF-vdW": 3.24}, "one_density_is_within_0.05_eV_of_the_lowest_in_every_method": true, "energy_of_each_added_molecule_eV": {"from 2.59 to 3.24 per nm²": {"rev-vdW-DF2": -8.0, "r²SCAN+rVV10": -8.5, "optB88-vdW": -8.5, "BEEF-vdW": -7.6}, "from 3.24 to 4.32 per nm²": {"rev-vdW-DF2": -3.0, "r²SCAN+rVV10": -3.5, "optB88-vdW": -3.6, "BEEF-vdW": -2.2}}, "note": "An added molecule's energy is a small difference between two layers, which magnifies their errors several times."}, "structure_of_one_layer": {"molecules_per_nm²": 4.32, "cell_Å": [[8.213, 4.386, 0.0], [-2.343, 4.386, 0.0], [0.0, 0.0, 42.0]], "atoms_Å": ["Al 4.04 2.31 1.20 held", "N 3.22 3.86 1.00 held", "Al 4.31 5.10 1.76 held", "N 3.42 6.78 1.84 held", "Al 5.47 2.94 3.68 held", "N 4.58 4.61 3.64 held", "Al 5.67 5.85 4.51 held", "N 4.78 7.53 4.53 held", "Al 6.84 3.66 6.35", "N 5.95 5.34 6.33", "Al -1.17 2.21 7.23", "N -2.07 3.88 7.25", "Al -2.36 4.43 9.03", "N -0.91 1.69 9.05", "Al 0.22 2.97 9.90", "N -0.71 4.61 9.90", "Al 6.78 3.77 1.20 held", "N 5.96 5.32 1.00 held", "Al -1.16 2.18 1.76 held", "N -2.06 3.85 1.84 held", "Al -0.01 0.02 3.68 held", "N -0.90 1.68 3.64 held", "Al 0.20 2.93 4.51 held", "N -0.70 4.60 4.53 held", "Al 1.37 0.76 6.34", "N 0.46 2.42 6.32", "Al 1.56 3.67 7.27", "N 0.66 5.35 7.25", "Al 0.34 5.95 9.04", "N 1.79 3.15 9.02", "Al 1.92 6.15 11.86", "N 2.00 6.04 9.96", "Al 1.31 0.85 1.20 held", "N 0.48 2.39 1.00 held", "Al 1.58 3.64 1.76 held", "N 0.68 5.31 1.84 held", "Al 2.73 1.48 3.68 held", "N 1.84 3.15 3.64 held", "Al 2.93 4.39 4.51 held", "N 2.04 6.07 4.53 held", "Al 4.09 2.20 6.35", "N 3.21 3.88 6.33", "Al 4.30 5.11 7.22", "N 3.41 6.79 7.26", "Al 3.12 7.26 9.07", "N 4.68 4.60 9.03", "Al 5.72 5.88 9.98", "N 4.79 7.51 9.92", "O 0.27 2.49 11.64", "P 1.39 2.92 12.61", "O 2.56 1.93 12.48", "O 1.76 4.37 12.36", "C 0.85 2.77 14.31", "C 1.74 2.21 15.24", "C 1.42 2.19 16.60", "C 0.22 2.74 17.06", "C -0.66 3.30 16.13", "C -0.36 3.31 14.77", "C -0.09 2.70 18.52", "C 0.08 3.82 19.33", "C -0.17 3.75 20.71", "C -0.59 2.55 21.28", "C -0.76 1.42 20.48", "C -0.51 1.49 19.10", "H 2.23 5.04 9.77", "H 2.69 1.78 14.90", "H 2.12 1.74 17.31", "H -1.59 3.76 16.48", "H -1.05 3.77 14.05", "H 0.42 4.77 18.90", "H -0.03 4.64 21.33", "H -0.78 2.49 22.35", "H -1.09 0.47 20.91", "H -0.65 0.61 18.48", "O 6.75 -0.78 11.95", "P 7.11 0.58 12.54", "O 8.34 1.10 11.73", "O 6.01 1.65 12.45", "C 7.42 0.34 14.29", "C 6.34 0.59 15.15", "C 6.36 0.17 16.48", "C 7.45 -0.56 16.99", "C 8.55 -0.77 16.13", "C 8.54 -0.33 14.81", "C 7.41 -1.12 18.37", "C 8.54 -1.72 18.96", "C 8.49 -2.25 20.25", "C 7.30 -2.21 20.98", "C 6.17 -1.63 20.41", "C 6.23 -1.09 19.13", "H 4.61 7.81 10.89", "H 5.46 1.11 14.77", "H 5.50 0.40 17.10", "H 9.40 -1.35 16.48", "H 9.39 -0.56 14.16", "H 9.49 -1.78 18.42", "H 9.39 -2.71 20.67", "H 7.26 -2.64 21.99", "H 5.23 -1.58 20.97", "H 5.32 -0.66 18.72", "H -0.86 4.90 10.88", "H 3.78 4.40 9.48"]}, "run_times": ["rev-vdW-DF2 relaxation of a molecule in VASP, with the learned potential PET-MAD-S choosing the steps, 3 runs (27 atoms): 525 to 1,001 s each on 32 vCPUs (AMD EPYC).", "single points of a molecule in VASP, in rev-vdW-DF2, optB88-vdW, BEEF-vdW (27 atoms): 571 s on 32 vCPUs (AMD EPYC).", "single points of a molecule in VASP, in r²SCAN+rVV10 (27 atoms): 366 s on 32 vCPUs (AMD EPYC).", "search over packings with the learned potential PET-MAD-S and D3, 20 runs (74 to 134 atoms): 649 to 1,749 s each on 32 vCPUs (AMD EPYC, Intel Xeon).", "rev-vdW-DF2 relaxation in VASP, with the learned potential PET-MAD-S choosing the steps, 12 runs (59 to 134 atoms): 183 to 1,353 s each on 32 vCPUs (AMD EPYC, Intel Xeon).", "rev-vdW-DF2 relaxation in VASP, with the learned potential PET-MAD-S choosing the steps, 6 runs (32 to 48 atoms): 236 to 2,961 s each on 16 vCPUs (AMD EPYC).", "single points in VASP, in rev-vdW-DF2, optB88-vdW, BEEF-vdW, 4 runs (59 to 134 atoms): 221 to 1,268 s each on 32 vCPUs (AMD EPYC, Intel Xeon).", "single points in VASP, in r²SCAN+rVV10, 6 runs (32 to 134 atoms): 361 to 1,961 s each on 32 vCPUs (AMD EPYC, Intel Xeon).", "single points in VASP, in rev-vdW-DF2, with spin, 3 runs (59 to 134 atoms): 278 to 965 s each on 32 vCPUs (AMD EPYC, Intel Xeon).", "single points in VASP, in rev-vdW-DF2, optB88-vdW, BEEF-vdW, 2 runs (32 to 48 atoms): 265 to 674 s each on 16 vCPUs (AMD EPYC).", "search over packings with the learned potential PET-MAD-S and D3, 10 runs (45 to 59 atoms): 270 to 551 s each on 16 vCPUs (AMD EPYC, Intel Xeon)."]}